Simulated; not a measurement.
{"material": "I4/mcm BaTe₂(101) on Pnma LaYO₃(110)", "family": "junctions of semiconductors and insulators", "design": {"substrate": "LaYO3", "film": "BaTe2", "fit": 1}, "method": "One abrupt interface between two stoichiometric slabs in vacuum, at 0 K, with the film strained to the substrate. Indices are on the axes of each space group's standard setting. Each crystal was relaxed beforehand in r²SCAN+rVV10 in VASP. The learned potential PET-MAD ranked its faces and endings, and with D3 chose the arrangement, and but for magnetic metals and some other magnets set the film's thinning and inner displacements and each slab's far face, which DFT holds as they are. r²SCAN+rVV10 in our DFT code (PAW, 480 eV, dipole correction) relaxed up to 6 Å on each side of the interface, and the same atoms of each slab alone, for up to three pairs of endings. The values are those of the pair with the highest work of separation less the cost of its two cuts, which is the potential's less what the bare slabs gain in DFT. Band edges are those of the unstrained bulk crystals in HSE06, plus any spin–orbit shift from r²SCAN in VASP, lined up by the atoms' potentials in each slab's middle, and followed to the interface along any field there.", "check_against_measurements": {"summary": "The valence offsets were compared with published measurements on 103 pairs, whatever face was measured, and the conduction offsets on 40, many of them derived from measured gaps. They were 0.91 and 0.93 eV off (root mean square). Half of the valence offsets were within 0.38 eV, but 19 missed by over 1 eV, and the worst by 3.9 eV. Sorted afterwards, those with a face that is said to be made neutral by a partly filled plane, or with a warning of a field, did no better than predicting no change, and those with a gap of over 6 eV were about 1.2 eV off. The work and the dipole are unchecked. About a fifth of the library was added after this comparison: most of its magnets, ordered alloys and semimetals, every crystal of over 24 atoms, and those with Pr, Nd or a noble gas.", "properties": {"valence offset": {"bar": "missed, with a mean error in a change of 0.92 eV, against a bar of 0.35 and 1.76 for predicting no change", "least_change_taken_as_resolved": "0.95 eV"}, "conduction offset": {"bar": "missed, with a mean error in a change of 0.70 eV, against a bar of 0.35 and 1.42 for predicting no change", "least_change_taken_as_resolved": "0.95 eV"}}}, "warnings": ["Nothing tests how far the two crystals would react in time, or whether this interface could be grown. Other faces, endings or oxygen contents can give very different values."], "caution": "Some of these results are doubtful; see the notes after them.", "substrate": {"formula": "LaYO3", "space_group": "Pnma", "lattice_lengths_A": [6.075, 8.487, 5.868], "face": "(110)", "cells_in_the_ending": 1, "outer_planes_before_relaxing": "La, O₂ at 0.4 Å, O at 0.9 Å, Y₂ at 1.5 Å (the cut goes through a plane of LaO₃, and leaves it partly filled, with O₂)", "on_the_relaxed_bare_face": "each element's outermost atom lies at a depth of 0.0 Å for La, 0.2 Å for O and 1.3 Å for Y", "hse06_gap_eV": 6.36, "r2scan_rvv10_gap_without_spin_orbit_coupling_eV": 4.99, "spin_orbit_coupling_included": true, "bare_ionisation_energy_eV": 5.27, "bare_electron_affinity_eV": -1.08}, "film": {"formula": "BaTe2", "space_group": "I4/mcm", "lattice_lengths_A": [7.206, 7.206, 8.941], "face": "(101)", "cells_in_the_ending": 1, "outer_planes_before_relaxing": "Te, Ba at 0.6 Å, Te at 1.3 Å, Te at 2.8 Å", "on_the_relaxed_bare_face": "each element's outermost atom lies at a depth of 0.0 Å for Te and 0.6 Å for Ba", "note": "The lattice lengths are the unstrained crystal's, and the bare levels the strained film's.", "hse06_gap_eV": 1.08, "r2scan_rvv10_gap_without_spin_orbit_coupling_eV": 0.75, "spin_orbit_coupling_included": true, "bare_ionisation_energy_eV": 4.59, "bare_electron_affinity_eV": 3.51}, "fit": "3 cells of BaTe₂(101) on 2 of LaYO₃(110), with [10-1] along [001], in 122.5 Å² and 232 atoms; the film is strained by +2.2% and −3.4% in the plane and +1.4% along its normal", "values": {"valence_offset_eV": 2.09, "conduction_offset_eV": -3.18, "work_of_separation_J_per_m2": 0.93, "shortest_distance_across_A": 2.51, "interface_dipole_eV": 1.4, "alignment": "straddling (type I), with the lower conduction edge in BaTe₂ and the higher valence edge in BaTe₂"}, "standard_errors": {}, "definitions": {"valence_offset_eV": "The film's valence edge less the substrate's.", "conduction_offset_eV": "The film's conduction edge less the substrate's.", "work_of_separation_J_per_m2": "The energy to part the interface into two relaxed slabs, with the film still strained.", "shortest_distance_across_A": "The shortest distance between an atom of the substrate and one of the film.", "interface_dipole_eV": "How far joining raises the film's levels against the substrate's, from where a common vacuum level puts them."}, "search": ["the learned potential PET-MAD, with D3's dispersion, relaxed 32 placings, and has a work of separation of 1.04 J/m² for this one", "LaYO₃ ends, before relaxing and in one cell of its face, in La, O₂ at 0.4 Å, O at 0.9 Å, Y₂ at 1.5 Å (the cut goes through a plane of LaO₃, and leaves it partly filled, with O₂)", "BaTe₂ ends, before relaxing and in one cell of its face, in Te, Ba at 0.6 Å, Te at 1.3 Å, Te at 2.8 Å"], "other_endings": [], "bonding": "shortest distance across 2.51 Å (Ba–O, the film's atom first); contacts within 1.17 times their covalent radii and 0.7 Å of both atoms' shortest: Ba–O 4.1 per nm² at 2.51–2.78 Å, Te–Y 4.1 per nm² at 3.18–3.69 Å, Te–La 3.3 per nm² at 3.39–3.76 Å", "structure": {"cell_A": [[-11.735, 0.0, 0.0], [-5.868, -10.437, 0.0], [0.0, 0.0, 56.0]], "symbols": "La O O O Y Y O O La O O La O O Y Y O O La O O La O O Y Y O O La O O La O O Y Y O O La O O La O O Y Y O O La O O La O O Y Y O O La O O La O O Y Y O O La O O La O O Y Y O O O La La O O O Y Y O O La O O La O O Y Y O O La O O La O O Y Y O O La O O La O O Y Y O O La O O La O O Y Y O O La O O La O O Y Y O O La O O La O O Y Y O O La O O La O O Y Y O O O La Te Ba Te Te Ba Te Te Ba Te Te Ba Te Te Ba Te Te Ba Te Te Ba Te Te Ba Te Te Ba Te Te Ba Te Te Ba Te Te Ba Te Te Ba Te Te Ba Te Te Ba Te Te Ba Te Te Ba Te Te Ba Te Te Ba Te Te Ba Te Te Ba Te Te Ba Te Te Ba Te Te Ba Te", "substrate_atoms": 160, "positions_from_the_learned_potential_A": [[-11.73, -10.03, 6.86], [-10.76, -1.63, 7.18], [-8.01, -10.36, 7.26], [-6.62, -7.86, 7.54], [-8.62, -8.41, 8.23], [-11.68, -3.23, 8.27], [-10.52, -9.64, 8.78], [-9.54, -6.63, 9.12], [-9.0, -1.24, 9.01], [-6.78, -4.82, 9.43], [-9.98, -3.4, 9.49], [-5.86, -7.0, 9.59], [-6.68, -1.79, 9.6], [-7.7, -9.12, 10.02], [-11.74, -10.29, 10.65], [-8.75, -5.04, 10.48], [-9.94, -0.98, 11.21], [-11.0, -8.36, 11.56], [-11.63, -3.22, 11.61], [-7.69, -6.6, 11.78], [-10.53, -5.27, 11.91], [-8.72, -8.68, 12.1], [-8.04, -3.55, 12.12], [-6.99, -0.44, 12.44], [-8.8, -1.6, 13.06], [-11.74, -6.82, 13.06], [-10.61, -2.76, 13.67], [-9.56, -10.1, 14.0], [-8.89, -4.92, 14.05], [-6.99, -8.38, 14.23], [-9.93, -7.03, 14.36], [-5.96, -0.05, 14.54], [-6.63, -5.3, 14.59], [-7.68, -2.2, 14.91], [-11.74, -3.37, 15.53], [-8.8, -8.58, 15.53], [-9.93, -4.53, 16.14], [-10.97, -1.43, 16.47], [-11.64, -6.68, 16.52], [-7.68, -10.14, 16.7], [-10.61, -8.79, 16.83], [-8.71, -1.82, 17.01], [-8.04, -7.07, 17.06], [-6.99, -3.97, 17.38], [-8.8, -5.13, 18.0], [-11.74, -10.35, 18.0], [-10.61, -6.3, 18.61], [-9.56, -3.2, 18.93], [-8.89, -8.45, 18.99], [-6.99, -1.47, 19.17], [-9.93, -0.12, 19.3], [-5.96, -3.58, 19.48], [-6.63, -8.84, 19.53], [-7.68, -5.74, 19.85], [-11.74, -6.9, 20.47], [-8.8, -1.68, 20.47], [-9.95, -8.09, 21.06], [-10.96, -4.95, 21.4], [-11.63, -10.27, 21.44], [-7.56, -3.23, 21.56], [-10.57, -1.88, 21.77], [-8.7, -5.25, 21.97], [-8.05, -0.15, 21.96], [-6.92, -7.71, 22.26], [-8.83, -8.61, 22.91], [-11.68, -3.42, 23.02], [-10.64, -9.84, 23.51], [-9.48, -6.66, 23.91], [-8.87, -1.46, 23.97], [-7.06, -5.17, 23.9], [-9.71, -3.69, 24.13], [-5.89, -7.27, 24.34], [-6.67, -1.88, 24.39], [-7.72, -9.24, 24.79], [-5.87, -0.05, 25.37], [-8.64, -5.13, 25.41], [-9.75, -0.67, 25.98], [-10.99, -8.52, 26.12], [-9.21, -6.56, 26.88], [-8.91, -8.83, 26.75], [-5.87, -10.03, 6.86], [-4.89, -1.63, 7.18], [-13.87, -10.36, 7.26], [-12.49, -7.86, 7.54], [-14.49, -8.41, 8.23], [-5.81, -3.23, 8.27], [-16.39, -9.64, 8.78], [-15.41, -6.63, 9.12], [-3.14, -1.24, 9.01], [-12.65, -4.82, 9.43], [-4.12, -3.4, 9.49], [-11.73, -7.0, 9.59], [-12.55, -1.79, 9.6], [-13.57, -9.12, 10.02], [-5.87, -10.29, 10.65], [-2.88, -5.04, 10.48], [-4.07, -0.98, 11.21], [-5.13, -8.36, 11.56], [-5.77, -3.22, 11.61], [-13.56, -6.6, 11.78], [-4.67, -5.27, 11.91], [-14.59, -8.68, 12.1], [-2.17, -3.55, 12.12], [-1.13, -0.44, 12.44], [-2.93, -1.6, 13.06], [-5.87, -6.82, 13.06], [-4.74, -2.76, 13.67], [-15.43, -10.1, 14.0], [-3.03, -4.92, 14.05], [-12.86, -8.38, 14.23], [-4.06, -7.03, 14.36], [-0.09, -0.05, 14.54], [-12.5, -5.3, 14.59], [-1.81, -2.2, 14.91], [-5.87, -3.37, 15.53], [-14.67, -8.58, 15.53], [-4.06, -4.53, 16.14], [-5.1, -1.43, 16.47], [-5.77, -6.68, 16.52], [-13.54, -10.14, 16.7], [-16.48, -8.79, 16.83], [-2.84, -1.82, 17.01], [-13.91, -7.07, 17.06], [-12.86, -3.97, 17.38], [-2.93, -5.13, 18.0], [-5.87, -10.35, 18.0], [-4.74, -6.3, 18.61], [-3.7, -3.2, 18.93], [-14.76, -8.45, 18.99], [-1.13, -1.47, 19.17], [-4.06, -0.12, 19.3], [-11.83, -3.58, 19.48], [-12.5, -8.84, 19.53], [-13.54, -5.74, 19.85], [-5.87, -6.9, 20.47], [-2.93, -1.68, 20.47], [-15.76, -8.01, 21.05], [-5.09, -4.98, 21.42], [-5.88, -10.26, 21.53], [-13.41, -3.25, 21.49], [-4.74, -1.91, 21.76], [-14.53, -5.26, 21.97], [-2.28, -0.12, 21.94], [-12.87, -7.5, 22.27], [-14.64, -8.66, 22.83], [-5.84, -3.48, 23.06], [-16.55, -9.69, 23.54], [-15.32, -6.87, 24.21], [-3.08, -1.45, 23.93], [-12.92, -5.05, 23.9], [-3.77, -3.73, 23.95], [-11.82, -7.16, 24.37], [-12.54, -1.66, 24.02], [-13.51, -9.29, 24.66], [-11.75, -0.1, 25.32], [-14.46, -5.05, 25.41], [-3.91, -0.83, 26.06], [-5.33, -8.6, 26.2], [-13.27, -6.67, 26.28], [-14.82, -8.46, 26.38], [-6.84, -2.97, 49.14], [-14.97, -9.68, 48.48], [-11.45, -8.93, 48.05], [-4.39, -0.46, 46.18], [-6.77, -10.02, 45.69], [-9.18, -0.56, 45.04], [-13.79, -9.07, 43.43], [-10.33, -10.02, 42.81], [-6.89, -2.11, 42.17], [-11.45, -7.49, 40.6], [-13.87, -10.02, 39.96], [-4.56, -0.53, 39.34], [-9.16, -9.07, 37.75], [-5.71, -10.02, 37.13], [-14.0, -9.07, 36.48], [-6.83, -0.53, 34.91], [-9.25, -10.02, 34.27], [-11.67, -7.49, 33.65], [-16.24, -9.14, 31.9], [-12.86, -10.04, 31.57], [-9.22, -8.82, 30.59], [-1.83, -0.36, 29.27], [-10.1, -1.0, 28.43], [-12.76, -10.3, 28.29], [-6.84, -9.92, 49.14], [-9.1, -6.2, 48.48], [-5.58, -5.45, 48.05], [-4.39, -7.42, 46.18], [-12.63, -6.54, 45.69], [-9.18, -7.52, 45.04], [-7.92, -5.59, 43.43], [-4.46, -6.54, 42.81], [-6.89, -9.07, 42.17], [-5.58, -4.01, 40.6], [-8.01, -6.54, 39.96], [-4.56, -7.49, 39.34], [-3.3, -5.59, 37.75], [-11.58, -6.54, 37.13], [-8.13, -5.59, 36.48], [-6.83, -7.49, 34.91], [-15.12, -6.54, 34.27], [-5.8, -4.01, 33.65], [-10.41, -5.54, 32.05], [-6.87, -6.32, 31.14], [-3.58, -5.22, 30.83], [-14.43, -7.59, 29.68], [-11.45, -6.55, 28.13], [-5.5, -5.45, 27.11], [-12.71, -6.44, 49.14], [-3.24, -2.72, 48.48], [-11.45, -1.97, 48.05], [-10.26, -3.94, 46.18], [-6.77, -3.06, 45.69], [-3.31, -4.04, 45.04], [-2.05, -2.12, 43.43], [-10.33, -3.06, 42.81], [-12.76, -5.59, 42.17], [-11.45, -0.53, 40.6], [-2.14, -3.06, 39.96], [-10.43, -4.01, 39.34], [-9.16, -2.12, 37.75], [-5.71, -3.06, 37.13], [-2.27, -2.11, 36.48], [-12.69, -4.01, 34.91], [-9.25, -3.06, 34.27], [-11.67, -0.53, 33.65], [-4.52, -2.07, 32.11], [-12.76, -3.01, 31.38], [-8.99, -2.75, 30.96], [-7.58, -3.93, 28.72], [-4.4, -2.33, 28.19], [-12.64, -3.15, 27.42]], "relaxed_positions_A": [[-11.73, -10.03, 6.86], [-10.76, -1.63, 7.18], [-8.01, -10.36, 7.26], [-6.62, -7.86, 7.54], [-8.62, -8.41, 8.23], [-11.68, -3.23, 8.27], [-10.52, -9.64, 8.78], [-9.54, -6.63, 9.12], [-9.0, -1.24, 9.01], [-6.78, -4.82, 9.43], [-9.98, -3.4, 9.49], [-5.86, -7.0, 9.59], [-6.68, -1.79, 9.6], [-7.7, -9.12, 10.02], [-11.74, -10.29, 10.65], [-8.75, -5.04, 10.48], [-9.94, -0.98, 11.21], [-11.0, -8.36, 11.56], [-11.63, -3.22, 11.61], [-7.69, -6.6, 11.78], [-10.53, -5.27, 11.91], [-8.72, -8.68, 12.1], [-8.04, -3.55, 12.12], [-6.99, -0.44, 12.44], [-8.8, -1.6, 13.06], [-11.74, -6.82, 13.06], [-10.61, -2.76, 13.67], [-9.56, -10.1, 14.0], [-8.89, -4.92, 14.05], [-6.99, -8.38, 14.23], [-9.93, -7.03, 14.36], [-5.96, -0.05, 14.54], [-6.63, -5.3, 14.59], [-7.68, -2.2, 14.91], [-11.74, -3.37, 15.53], [-8.8, -8.58, 15.53], [-9.93, -4.53, 16.14], [-10.97, -1.43, 16.47], [-11.64, -6.68, 16.52], [-7.68, -10.14, 16.7], [-10.61, -8.79, 16.83], [-8.71, -1.82, 17.01], [-8.04, -7.07, 17.06], [-6.99, -3.97, 17.38], [-8.8, -5.13, 18.0], [-11.74, -10.35, 18.0], [-10.61, -6.3, 18.61], [-9.56, -3.2, 18.93], [-8.89, -8.45, 18.99], [-6.99, -1.47, 19.17], [-9.93, -0.12, 19.3], [-5.96, -3.58, 19.48], [-6.63, -8.84, 19.53], [-7.68, -5.74, 19.85], [-11.74, -6.9, 20.47], [-8.8, -1.68, 20.47], [-9.95, -8.07, 21.08], [-10.97, -4.95, 21.42], [-11.64, -10.25, 21.43], [-7.56, -3.23, 21.59], [-10.57, -1.87, 21.79], [-8.7, -5.27, 21.94], [-8.05, -0.16, 21.97], [-6.96, -7.64, 22.26], [-8.82, -8.62, 22.9], [-11.67, -3.44, 23.03], [-10.64, -9.78, 23.56], [-9.53, -6.71, 23.98], [-8.88, -1.45, 24.0], [-7.09, -5.16, 23.94], [-9.71, -3.66, 24.14], [-5.9, -7.21, 24.29], [-6.69, -1.92, 24.42], [-7.71, -9.19, 24.79], [-5.82, -0.11, 25.33], [-8.73, -5.15, 25.37], [-9.81, -0.57, 26.08], [-11.14, -8.66, 26.4], [-9.31, -6.52, 26.95], [-8.95, -8.79, 26.72], [-5.87, -10.03, 6.86], [-4.89, -1.63, 7.18], [-13.87, -10.36, 7.26], [-12.49, -7.86, 7.54], [-14.49, -8.41, 8.23], [-5.81, -3.23, 8.27], [-16.39, -9.64, 8.78], [-15.41, -6.63, 9.12], [-3.14, -1.24, 9.01], [-12.65, -4.82, 9.43], [-4.12, -3.4, 9.49], [-11.73, -7.0, 9.59], [-12.55, -1.79, 9.6], [-13.57, -9.12, 10.02], [-5.87, -10.29, 10.65], [-2.88, -5.04, 10.48], [-4.07, -0.98, 11.21], [-5.13, -8.36, 11.56], [-5.77, -3.22, 11.61], [-13.56, -6.6, 11.78], [-4.67, -5.27, 11.91], [-14.59, -8.68, 12.1], [-2.17, -3.55, 12.12], [-1.13, -0.44, 12.44], [-2.93, -1.6, 13.06], [-5.87, -6.82, 13.06], [-4.74, -2.76, 13.67], [-15.43, -10.1, 14.0], [-3.03, -4.92, 14.05], [-12.86, -8.38, 14.23], [-4.06, -7.03, 14.36], [-0.09, -0.05, 14.54], [-12.5, -5.3, 14.59], [-1.81, -2.2, 14.91], [-5.87, -3.37, 15.53], [-14.67, -8.58, 15.53], [-4.06, -4.53, 16.14], [-5.1, -1.43, 16.47], [-5.77, -6.68, 16.52], [-13.54, -10.14, 16.7], [-16.48, -8.79, 16.83], [-2.84, -1.82, 17.01], [-13.91, -7.07, 17.06], [-12.86, -3.97, 17.38], [-2.93, -5.13, 18.0], [-5.87, -10.35, 18.0], [-4.74, -6.3, 18.61], [-3.7, -3.2, 18.93], [-14.76, -8.45, 18.99], [-1.13, -1.47, 19.17], [-4.06, -0.12, 19.3], [-11.83, -3.58, 19.48], [-12.5, -8.84, 19.53], [-13.54, -5.74, 19.85], [-5.87, -6.9, 20.47], [-2.93, -1.68, 20.47], [-15.79, -8.02, 21.08], [-5.09, -5.02, 21.49], [-5.84, -10.26, 21.46], [-13.46, -3.22, 21.58], [-4.72, -1.91, 21.81], [-14.53, -5.27, 21.95], [-2.25, -0.11, 21.95], [-12.85, -7.54, 22.29], [-14.63, -8.68, 22.81], [-5.85, -3.49, 23.07], [-16.53, -9.68, 23.56], [-15.29, -6.9, 24.26], [-3.03, -1.51, 23.86], [-12.88, -5.09, 23.93], [-3.81, -3.75, 24.06], [-11.84, -7.24, 24.4], [-12.52, -1.71, 24.12], [-13.49, -9.38, 24.64], [-11.77, -0.03, 25.26], [-14.4, -5.11, 25.39], [-3.84, -0.84, 26.04], [-5.36, -8.52, 26.26], [-13.3, -6.72, 26.32], [-14.83, -8.56, 26.31], [-6.95, -3.08, 49.13], [-15.08, -9.79, 48.46], [-11.56, -9.04, 48.03], [-4.5, -0.57, 46.16], [-6.87, -10.13, 45.67], [-9.28, -0.67, 45.03], [-13.89, -9.18, 43.42], [-10.44, -10.13, 42.8], [-6.99, -2.22, 42.15], [-11.55, -7.6, 40.58], [-13.98, -10.13, 39.94], [-4.67, -0.64, 39.32], [-9.27, -9.18, 37.73], [-5.82, -10.13, 37.11], [-14.11, -9.18, 36.47], [-6.93, -0.64, 34.9], [-9.36, -10.13, 34.25], [-11.78, -7.6, 33.63], [-16.4, -9.2, 31.98], [-12.96, -10.22, 31.59], [-9.46, -8.75, 30.73], [-2.01, -0.23, 29.43], [-10.42, -0.66, 28.54], [-12.81, -11.06, 28.27], [-6.95, -10.03, 49.13], [-9.21, -6.31, 48.46], [-5.69, -5.56, 48.03], [-4.5, -7.53, 46.16], [-12.74, -6.65, 45.67], [-9.28, -7.63, 45.03], [-8.02, -5.7, 43.42], [-4.57, -6.65, 42.8], [-6.99, -9.18, 42.15], [-5.69, -4.12, 40.58], [-8.11, -6.65, 39.94], [-4.67, -7.6, 39.32], [-3.4, -5.7, 37.73], [-11.68, -6.65, 37.11], [-8.24, -5.7, 36.47], [-6.93, -7.6, 34.9], [-15.23, -6.65, 34.25], [-5.91, -4.12, 33.63], [-10.51, -5.6, 32.06], [-7.02, -6.27, 31.01], [-3.57, -5.48, 30.77], [-14.46, -7.87, 29.61], [-11.51, -6.56, 28.17], [-5.8, -5.48, 27.23], [-12.82, -6.56, 49.13], [-3.34, -2.83, 48.46], [-11.56, -2.08, 48.03], [-10.36, -4.05, 46.16], [-6.87, -3.17, 45.67], [-3.41, -4.15, 45.03], [-2.16, -2.23, 43.42], [-10.44, -3.17, 42.8], [-12.86, -5.7, 42.15], [-11.55, -0.64, 40.58], [-2.25, -3.17, 39.94], [-10.53, -4.12, 39.32], [-9.27, -2.23, 37.73], [-5.82, -3.17, 37.11], [-2.37, -2.22, 36.47], [-12.8, -4.12, 34.9], [-9.36, -3.17, 34.25], [-11.78, -0.64, 33.63], [-4.56, -2.27, 32.02], [-12.84, -3.11, 31.31], [-9.28, -2.73, 30.94], [-7.52, -3.44, 28.42], [-4.07, -2.43, 27.97], [-12.54, -3.24, 27.57]], "largest_force_eV_per_A": 0.042}, "notes_on_the_results": {"warnings": ["LaYO₃'s bare levels, and so the dipole, are those of its partly filled plane, and may be far from a real surface's. So may the line-up, where the crystals hardly bond.", "Alone, the slab of BaTe₂ has states deep in its gap, as a face that isn't fully reconstructed does. Its bare levels, the dipole and the work may therefore be far from a real surface's, and so may the line-up where the crystals hardly bond.", "The joined cell has next to no gap in r²SCAN, so the offsets depend on how the states there are filled.", "The joined cell has rearranged, moving an atom of O in LaYO₃ by 1.7 Å and an atom of Te in BaTe₂ by 2.6 Å, and another search could end elsewhere.", "Alone, the slab of BaTe₂ has rearranged, moving an atom of Te by 1.7 Å. Its bare levels are that slab's, and the work is measured against it."]}, "run_times": ["structure search with the learned potential PET-MAD and D3 (232 atoms): 537 s on 16 vCPUs (AMD EPYC).", "r²SCAN+rVV10 potentials and edges of a bulk crystal in our DFT code, 2 runs (6 to 20 atoms): 8 to 13 s each on 16 vCPUs (AMD EPYC, Intel Xeon).", "HSE06 band edges of a bulk crystal in our DFT code (20 atoms): 29 s on 60 vCPUs (AMD EPYC).", "HSE06 band edges of a bulk crystal in our DFT code (6 atoms): 25 s on 16 vCPUs (AMD EPYC).", "r²SCAN+rVV10 relaxation of a slab in our DFT code, 4 runs (72 to 232 atoms): 125 to 3,830 s each on 16 vCPUs (AMD EPYC).", "r²SCAN+rVV10 single point of a slab in our DFT code, 3 runs (72 to 232 atoms): 40 to 975 s each on 16 vCPUs (AMD EPYC)."]}